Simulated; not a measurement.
{"formula": "Rb4LiCu3F12", "space_group": "I4/mmm", "property": "altermagnetism and spin splitting", "method": {"name": "r²SCAN", "program": "dft", "known_error": "Its classing of a given order agreed with a second analysis for all 137 antiferromagnets in our tests, so it is as sure as the calculated order and structure."}, "notes": ["These values belong to the calculated collinear order, which may well not be the real one, and another order would have others.", "In the calculated order, spins are opposed in all of the Cu2–Cu2 pairs at 3.97 Å and in none of the Cu1–Cu2 pairs at 4.14 Å. An element's sites are numbered as they come in the structure. The real crystal's pattern can be another.", "The remaining notes are on the crystal's structure and ground state.", "r²SCAN can choose the wrong magnetic order, or give one to a crystal that really has none."], "caution": "The crystal's structure or ground state is in some doubt; see the notes after the results.", "structure": {"cell": {"a": 8.29, "c": 7.94}, "sites": [["Rb", "8f", 0.25, 0.25, 0.25], ["Li", "2a", 0, 0, 0], ["Cu", "2b", 0, 0, 0.5], ["Cu", "4c", 0, 0.5, 0], ["F", "4d", 0, 0.5, 0.25], ["F", "4e", 0, 0, 0.2579], ["F", "8i", 0.273, 0, 0], ["F", "8j", 0.2638, 0.5, 0]], "relaxed_in": "r²SCAN", "starting_structure": "a guess, made by putting other elements into another crystal's structure, and relaxing or resizing it with learned potentials"}, "values": {"is_altermagnet": false, "largest_spin_moment_within_a_sphere_μB": 1.07}, "ground_state": {"method": "r²SCAN", "program": "dft", "energy_above_hull_meV_per_atom": 0, "magnetic_order": "antiferromagnetic", "kind_of_order_is_decided_in_this_method": false}, "notes_on_the_results": {"notes": ["It isn't an altermagnet, since a translation takes one spin's atoms to the other's, which makes the two spins' bands the same at every k-point. None of the orders that were searched is one.", "The remaining notes are on the crystal's structure and ground state.", "The crystal's relaxation began in space group Im-3m with 20 atoms in the primitive cell, and didn't keep that symmetry.", "The magnetic order is undecided, since the states that were compared may fill their orbitals differently.", "Against the structure on which the magnetic orders were first compared, the lowest one's relaxation strains the crystal by up to 2.6% and shifts atoms by up to 0.11 Å.", "Without a U, the gap in r²SCAN of a compound with moments on an open d shell can be several times too narrow."]}}